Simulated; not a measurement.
{"series": "Paramagnetic defects on a site of Mg in rock-salt MgO, at the charge -1", "what_changes": "what is there (a small v is a vacancy)", "about": "These values are gathered from the members' own records, and the series may have further members that aren't given here. A pair of members is compared in the methods that have both. The methods disagree on it if two put it in opposite orders, each by more than any stated margin, and it's otherwise too close to tell if one is within that margin. Signs are counted likewise. A percentage is null where the mean size is within the margin. Agreement between methods doesn't show that they're right.", "quantities": [{"quantity": "the principal hyperfine coupling of ²⁵Mg, for the shell and along the axis where it's largest in HSE06, in MHz", "methods_and_checks": ["These are calculated by DFT in VASP, in HSE06, a dielectric-dependent PBE0, r²SCAN and PBEsol, all at HSE06's static structure, with no spin–orbit coupling. Even in the hybrids, a small isotropic part can be off by tens of per cent or more for that reason, as each record's tests on radicals show. Each cell has one k-point. For the same spin density a coupling goes as 1/S. Against measured couplings, HSE06's median error in size was 7% for nuclei other than transition-metal guests' own, which passed our check, and 39% for those, which missed it: d³ and d⁵ ions were too small, and the d⁷ and d⁸ ions of Co, Ni and Cu too large."], "members": [{"member": "Co_Mg, S = 1", "HSE06": -1.24, "DD-PBE0": -1.14, "r²SCAN": -1.38, "PBEsol": -1.76}, {"member": "Fe_Mg, S = 3/2", "HSE06": -0.94, "DD-PBE0": -0.86, "r²SCAN": -1.05}, {"member": "Hg_Mg, S = 1/2", "HSE06": -7.17, "DD-PBE0": -6.69, "r²SCAN": -7.24, "PBEsol": -8.77}, {"member": "Ni_Mg, S = 1/2", "note": "the PAW file's error in its metal's a is large", "HSE06": -1.99, "DD-PBE0": -1.81, "r²SCAN": -2.29, "PBEsol": -2.81}, {"member": "Os_Mg, S = 1/2", "note": "the PAW file's error in its metal's a is large", "HSE06": -10.9, "DD-PBE0": -9.73, "r²SCAN": -11.8, "PBEsol": -15.4}, {"member": "Pd_Mg, S = 1/2", "HSE06": -3.64, "DD-PBE0": -3.35, "r²SCAN": -3.97, "PBEsol": -4.8}, {"member": "Pt_Mg, S = 1/2", "note": "the PAW file's error in its metal's a is large", "HSE06": -5.0, "DD-PBE0": -4.68, "r²SCAN": -5.31, "PBEsol": -6.19}, {"member": "Rh_Mg, S = 1", "HSE06": -2.46, "DD-PBE0": -2.27, "r²SCAN": -2.61, "PBEsol": -3.27}, {"member": "v_Mg, S = 1/2", "HSE06": 6.34, "DD-PBE0": 5.99, "r²SCAN": 4.73, "PBEsol": 3.04}], "agreement": {"margin": 1.0, "all methods": {"on_each_member's_sign": {"agree": 8, "disagree": 0, "too_close_to_tell": 1}, "on_each_pair's_order": {"agree": 32, "disagree": 0, "too_close_to_tell": 4}}, "DD-PBE0 against HSE06": {"on_each_member's_sign": {"agree": 8, "disagree": 0, "too_close_to_tell": 1}, "on_each_pair's_order": {"agree": 32, "disagree": 0, "too_close_to_tell": 4}, "mean_difference": 0.273, "mean_absolute_difference_as_percent_of_the_mean_size": 8.0, "mean_absolute_difference_in_changes_between_members_as_percent_of_their_mean_size": 8.1}, "r²SCAN against HSE06": {"on_each_member's_sign": {"agree": 8, "disagree": 0, "too_close_to_tell": 1}, "on_each_pair's_order": {"agree": 33, "disagree": 0, "too_close_to_tell": 3}, "mean_difference": -0.436, "mean_absolute_difference_as_percent_of_the_mean_size": 9.9, "mean_absolute_difference_in_changes_between_members_as_percent_of_their_mean_size": 9.4}, "PBEsol against HSE06": {"on_each_member's_sign": {"agree": 8, "disagree": 0}, "on_each_pair's_order": {"agree": 26, "disagree": 0, "too_close_to_tell": 2}, "mean_difference": -1.74, "mean_absolute_difference_as_percent_of_the_mean_size": 35.9, "mean_absolute_difference_in_changes_between_members_as_percent_of_their_mean_size": 26.6}}}, {"quantity": "the principal hyperfine coupling of ¹⁷O, for the shell and along the axis where it's largest in HSE06, in MHz", "methods_and_checks": ["These are calculated by DFT in VASP, in HSE06, a dielectric-dependent PBE0, r²SCAN and PBEsol, all at HSE06's static structure, with no spin–orbit coupling. Even in the hybrids, a small isotropic part can be off by tens of per cent or more for that reason, as each record's tests on radicals show. Each cell has one k-point. For the same spin density a coupling goes as 1/S. Against measured couplings, HSE06's median error in size was 7% for nuclei other than transition-metal guests' own, which passed our check, and 39% for those, which missed it: d³ and d⁵ ions were too small, and the d⁷ and d⁸ ions of Co, Ni and Cu too large."], "members": [{"member": "Co_Mg, S = 1", "HSE06": -20.2, "DD-PBE0": -19.7, "r²SCAN": -22.1, "PBEsol": -23.4}, {"member": "Fe_Mg, S = 3/2", "HSE06": -14.5, "DD-PBE0": -14.1, "r²SCAN": -16.2}, {"member": "Hg_Mg, S = 1/2", "HSE06": -135.0, "DD-PBE0": -139.0, "r²SCAN": -132.0, "PBEsol": -118.0}, {"member": "Ni_Mg, S = 1/2", "note": "the PAW file's error in its metal's a is large", "HSE06": -33.9, "DD-PBE0": -32.7, "r²SCAN": -39.1, "PBEsol": -38.3}, {"member": "Os_Mg, S = 1/2", "note": "the PAW file's error in its metal's a is large", "HSE06": -179.0, "DD-PBE0": -175.0, "r²SCAN": -191.0, "PBEsol": -184.0}, {"member": "Pd_Mg, S = 1/2", "HSE06": -66.2, "DD-PBE0": -65.5, "r²SCAN": -73.1, "PBEsol": -68.4}, {"member": "Pt_Mg, S = 1/2", "note": "the PAW file's error in its metal's a is large", "HSE06": -86.4, "DD-PBE0": -86.6, "r²SCAN": -93.7, "PBEsol": -86.0}, {"member": "Rh_Mg, S = 1", "HSE06": -40.4, "DD-PBE0": -39.9, "r²SCAN": -43.3, "PBEsol": -42.9}, {"member": "v_Mg, S = 1/2", "HSE06": -275.0, "DD-PBE0": -301.0, "r²SCAN": -248.0, "PBEsol": -155.0}], "agreement": {"margin": 1.0, "all methods": {"on_each_member's_sign": {"agree": 9, "disagree": 0}, "on_each_pair's_order": {"agree": 35, "disagree": 1}}, "DD-PBE0 against HSE06": {"on_each_member's_sign": {"agree": 9, "disagree": 0}, "on_each_pair's_order": {"agree": 36, "disagree": 0}, "mean_difference": -2.54, "mean_absolute_difference_as_percent_of_the_mean_size": 4.4, "mean_absolute_difference_in_changes_between_members_as_percent_of_their_mean_size": 7.8}, "r²SCAN against HSE06": {"on_each_member's_sign": {"agree": 9, "disagree": 0}, "on_each_pair's_order": {"agree": 36, "disagree": 0}, "mean_difference": -0.878, "mean_absolute_difference_as_percent_of_the_mean_size": 8.0, "mean_absolute_difference_in_changes_between_members_as_percent_of_their_mean_size": 11.4}, "PBEsol against HSE06": {"on_each_member's_sign": {"agree": 8, "disagree": 0}, "on_each_pair's_order": {"agree": 27, "disagree": 1}, "mean_difference": 15.0, "mean_absolute_difference_as_percent_of_the_mean_size": 18.5, "mean_absolute_difference_in_changes_between_members_as_percent_of_their_mean_size": 35.3}}}]}